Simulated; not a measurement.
{"reaction": "Hf(CH3O)(MeCp)2(CH3) + SiH3OSiOSiH3 → Hf(Si(CH3)(OSiH3)2)(CH3O)(MeCp)2", "site": "SiH3OSiOSiH3 stands for a twofold Si, which is a silylene. The surface is silica.", "what": "Insertion. It breaks Hf–C, and makes Hf–Si and Si–C.", "abbreviations": {"MeCp": "methylcyclopentadienyl, C6H7"}, "about": "In area-selective deposition, unwanted growth often starts at a few sites or flaws of the surface that should stay bare. This is one first reaction at such a site, of a precursor, a fragment of one, an inhibitor, a co-reactant or a by-product. The second reactant is a small molecule that stands for one site of a surface, and its other groups only cap the bonds that would go on into the solid. It's free in the gas, so it lacks the solid's stiffness, crowding and neighbouring sites, and a cap that bends round and binds can set a value or a trend. Each molecule is taken as a monomer, though some dimerise, as many of Al's do. The entropies and rates are those of two free molecules, so they don't give a chance of sticking to a surface. The reaction was listed by rule, so the same pair may react faster in another way, and its molecules may never have been made. A complex may be held by a cap, and needn't be the lowest. Formulas show which atoms were joined at the start, and no multiple bonds.", "method": {"program": "PySCF 2.15.1, in Gaussian basis sets with density fitting. Elements beyond Kr have scalar-relativistic core potentials, and lighter ones no relativity.", "search": "The learned potential OrbMol-v2 searched each molecule's shapes, conformers and spins. It sought the path from random guesses with the bonds half made, and by drawing the free molecules together, and followed each saddle down on both sides. Isomers of one complex are taken to interconvert freely.", "structures": "The lowest few forms of each molecule and the lowest path's saddles were relaxed in ωB97X-D3(BJ), in def2-TZVP with def2-SVP on C and H. So were that path's intermediates, and the reactants' complex and the deepest one where the potential binds them by over 34 kJ/mol, in one whole spin. That functional also gave the harmonic vibrations (by finite differences), the dipoles, the Mayer bond orders and the Hirshfeld charges, whose free atoms are spherical, spin-restricted Hartree–Fock ones.", "energies": "Single points on those structures in def2-TZVPD, with no counterpoise correction. ωB97M-V is the main method, and each molecule has the spin that is lowest in it. Open shells are unrestricted, and so is a singlet saddle, pair's complex or molecule with a partly filled d shell, where ωB97X-D3(BJ) finds that lower. Those states were tested for stability only in that functional, from which the others start. The d⁰ molecules of Cr, Ru and Os were tested too, unless a doubt says otherwise, but are taken as open shells only where all four functionals prefer that by 8 kJ/mol or more, since exact exchange favours it. Other singlet molecules are restricted and untested. r²SCAN has no exact exchange, and usually puts barriers too low. Spin–orbit coupling is left out, but for the levels of free O, OH and halogen atoms, which are from separate first-order PBE0 runs in our DFT code.", "thermal_terms": "Ideal gases at 1 bar, of rigid rotors with unscaled harmonic vibrations, each in one conformer. The entropy of modes under about 100 cm⁻¹ is damped by Grimme's formula. All the methods share these terms.", "rates": "Transition-state theory from the free reactants over each saddle, with Eckart's tunnelling. That is in series with their meeting, as hard spheres 5 Å across, and with the products' parting, by detailed balance with such a meeting (or for a single product, with its falling apart at kT/h). They're forward rates, in the limit of high pressure, with any complex in a steady state. An error of 10 kJ/mol changes one eightfold at 300 °C. The shared entropies' error can be tenfold too, and isn't in the spread."}, "known_errors": ["Against measurements on small molecules, ωB97M-V missed three of our five marks. Its reaction enthalpies are off by 7 kJ/mol on average (8%) in 27 cases with no transition metal, which passed, and by 20 (24%) in 14 with one, which missed. Its 16 rates of abstraction are off threefold on average, which passed. Its 12 other rates are off twentyfold, and their changes between like cases by 106%, which missed. The worst are its only two of transition metals: Ti(NMe2)4 with NH3 is ten million times too slow, for no known reason, and Fe(CO)4 with H2, which changes spin, 20,000 times too fast. Its 20 activation energies are off by 7 kJ/mol (42%), which missed. In that order CCSD(T), which lacks that Ti case, is off by 6%, 16%, elevenfold, eightfold and 21%. Four more cases have no calculated rate. Nearly all the rates are of silanes and germanes, and none is of Mo, W, Ru, Rh or Ir, nor of an exchange between centres, a silylation, an addition to an oxo or a transfer of O.", "In 47 random cases with a rate, most of them small, a separate search from other random starts gave one over ten times higher in 1 (2%), by 300,000 times, and over ten times lower in 2.", "DFT refines only the potential's lowest saddle for a stage, unless that fails. ", "No site's model was checked against a measurement on a surface. So a small difference between two sites may be chance."], "molecules": {"Hf(CH3O)(MeCp)2(CH3)": {"spin": "singlet", "reacting_bonds": ["Hf–C 2.27 Å, order 1.07"], "charges_e": ["Hf +0.56"], "dipole_D": 1.67, "symmetry_number": 1}, "SiH3OSiOSiH3": {"spin": "singlet", "dipole_D": 1.32, "symmetry_number": 2}, "Hf(Si(CH3)(OSiH3)2)(CH3O)(MeCp)2": {"spin": "singlet", "reacting_bonds": ["Hf–Si 2.69 Å, order 0.81", "Si–C 1.88 Å, order 1.17"], "charges_e": ["Hf +0.46", "Si +0.30"], "dipole_D": 3.95, "symmetry_number": 1}}, "the_parted_bond_in_the_product": "Hf–C 3.95 Å, order 0.00", "reaction_enthalpy_at_298_K_kJ_mol": {"ωB97M-V": -173.0, "PW6B95-D3(BJ)": -185.4, "PBE0-D3(BJ)": -200.4, "r²SCAN-D4": -193.4, "range": "27.4 kJ/mol, 15% of their mean size", "signs": "agree"}, "of_which_zero_point_kJ_mol": 9.9, "reaction_entropy_at_298_K_J_mol_K": -201.5, "ωB97M-V_reaction_free_energy_at_1_bar_kJ_mol": {"100 °C": -97.1, "200 °C": -75.9, "300 °C": -54.7, "400 °C": -33.5}, "paths": [{"whole_spin": "singlet", "tries": 560, "path": "The lowest found. A lower one may exist.", "stages": [{"saddle_between": "the reactants' complex and the product, by descents in DFT", "imaginary_mode_cm-1": "63i", "enthalpy_over_the_free_reactants_at_298_K_kJ_mol": {"ωB97M-V": -10.0, "PW6B95-D3(BJ)": -21.3, "PBE0-D3(BJ)": -16.2, "r²SCAN-D4": -9.0, "range": "12.3 kJ/mol, 87% of their mean size", "signs": "agree"}, "of_which_zero_point_kJ_mol": 5.2, "entropy_at_298_K_J_mol_K": -211.5, "parting": ["Hf–C 2.31 Å, order 0.94"], "forming": ["Hf–Si 3.51 Å, order 0.21", "Si–C 2.79 Å, order 0.15"], "charge_on_the_first_reactants_atoms_e": 0.08, "structure_Å": "Hf 0.00 0.00 0.00; C 0.04 2.31 0.03; H 0.20 3.00 0.88; H 0.55 2.72 -0.85; H -1.04 2.41 -0.16; C 0.87 0.68 -3.35; H -0.19 0.50 -3.57; H 1.47 0.44 -4.24; H 1.00 1.76 -3.14; C 1.31 -0.14 -2.17; C 0.89 -1.46 -1.86; H 0.15 -2.03 -2.42; C 1.54 -1.87 -0.67; H 1.43 -2.84 -0.18; C 2.37 -0.81 -0.24; H 3.01 -0.81 0.65; C 2.23 0.26 -1.16; H 2.74 1.21 -1.11; C 1.50 -1.42 2.97; H 1.93 -2.27 2.42; H 1.32 -1.75 4.00; H 2.23 -0.60 2.99; C 0.21 -0.97 2.35; C -0.41 0.30 2.48; H 0.01 1.15 3.01; C -1.68 0.26 1.85; H -2.38 1.09 1.78; C -1.87 -1.04 1.33; H -2.73 -1.39 0.76; C -0.70 -1.79 1.60; H -0.53 -2.83 1.34; C -2.77 0.58 -1.43; H -2.79 1.69 -1.35; H -3.20 0.30 -2.40; H -3.43 0.19 -0.64; O -1.47 0.10 -1.31; Si 2.79 4.51 -0.31; H 4.00 5.36 -0.16; H 2.62 4.14 -1.73; H 1.60 5.28 0.14; O 2.98 3.15 0.59; Si 2.30 2.08 1.65; O 1.68 3.06 2.83; Si 1.54 4.64 3.25; H 1.51 4.74 4.73; H 2.69 5.43 2.73; H 0.28 5.19 2.69"}]}], "rates": {"°C": [100, 200, 300, 400], "log10_rate_constant_cm3_per_molecule_and_s": {"ωB97M-V": [-16.1, -16.3, -16.4, -16.4], "PW6B95-D3(BJ)": [-14.5, -15.0, -15.3, -15.5], "PBE0-D3(BJ)": [-15.3, -15.6, -15.8, -15.9], "r²SCAN-D4": [-16.3, -16.4, -16.4, -16.5], "range": [1.8, 1.4, 1.1, 1.0]}, "ωB97M-V_log10_chance_per_collision": [-6.5, -6.7, -6.8, -6.9], "ωB97M-V_limited_at_300_°C_by": "a saddle", "ωB97M-V_tunnelling_factor_at_the_highest_saddle": [1.0, 1.0, 1.0, 1.0]}, "doubts": ["Some of these results are doubtful; see the notes after them."], "notes_on_the_results": {"doubts": ["Its highest saddle lies below the free reactants in electronic energy, where transition-state theory overstates the rate. No barrier was sought on the way into the complex before it."]}, "run_times": ["search over shapes, conformers and spins, with the learned potential OrbMol-v2, 2 runs (36 to 47 atoms): 297 to 982 s each on 16 vCPUs (AMD EPYC).", "ωB97X-D3(BJ) relaxations and vibrations, and single points in four functionals, in PySCF (36 atoms): 8,254 s on 16 vCPUs (AMD EPYC).", "search over shapes, conformers and spins, with the learned potential OrbMol-v2 (11 atoms): 52 s on 4 vCPUs (AMD EPYC).", "ωB97X-D3(BJ) relaxations and vibrations, and single points in four functionals, in PySCF (11 atoms): 578 s on 8 vCPUs (AMD EPYC).", "ωB97X-D3(BJ) relaxations and vibrations, and single points in four functionals, in PySCF (47 atoms): 15,915 s on 32 vCPUs (AMD EPYC).", "search for a reaction's path, with the learned potential OrbMol-v2 (47 atoms): 8,529 s on 16 vCPUs (AMD EPYC).", "ωB97X-D3(BJ) saddle search and vibrations, and single points in four functionals, in PySCF (47 atoms): 47,875 s on 32 vCPUs (AMD EPYC).", "ωB97X-D3(BJ) relaxation of a complex, in PySCF (47 atoms): 18,796 s on 32 vCPUs (AMD EPYC).", "search for a reaction's path, with the learned potential OrbMol-v2 (47 atoms): 5,339 s on 32 vCPUs (AMD EPYC)."]}